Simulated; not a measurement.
{"material": "F-43m ErNiSb(110) on Cmcm BaPdS₂(110)", "family": "junctions of semiconductors and insulators", "design": {"substrate": "BaPdS2", "film": "ErNiSb", "fit": 1}, "method": "One abrupt interface between two stoichiometric slabs in vacuum, at 0 K, with the film strained to the substrate. Indices are on the axes of each space group's standard setting. Each crystal was relaxed beforehand in r²SCAN+rVV10 in VASP. The learned potential PET-MAD ranked its faces and endings, and with D3 chose the arrangement, and but for magnetic metals and some other magnets set the film's thinning and inner displacements and each slab's far face, which DFT holds as they are. r²SCAN+rVV10 in our DFT code (PAW, 480 eV, dipole correction) relaxed up to 6 Å on each side of the interface, and the same atoms of each slab alone, for up to three pairs of endings. The values are those of the pair with the highest work of separation less the cost of its two cuts, which is the potential's less what the bare slabs gain in DFT. Band edges are those of the unstrained bulk crystals in HSE06, plus any spin–orbit shift from r²SCAN in VASP, lined up by the atoms' potentials in each slab's middle, and followed to the interface along any field there.", "check_against_measurements": {"summary": "The valence offsets were compared with published measurements on 103 pairs, whatever face was measured, and the conduction offsets on 40, many of them derived from measured gaps. They were 0.91 and 0.93 eV off (root mean square). Half of the valence offsets were within 0.38 eV, but 19 missed by over 1 eV, and the worst by 3.9 eV. Sorted afterwards, those with a face that is said to be made neutral by a partly filled plane, or with a warning of a field, did no better than predicting no change, and those with a gap of over 6 eV were about 1.2 eV off. The work and the dipole are unchecked. About a fifth of the library was added after this comparison: most of its magnets, ordered alloys and semimetals, every crystal of over 24 atoms, and those with Pr, Nd or a noble gas.", "properties": {"valence offset": {"bar": "missed, with a mean error in a change of 0.92 eV, against a bar of 0.35 and 1.76 for predicting no change", "least_change_taken_as_resolved": "0.95 eV"}, "conduction offset": {"bar": "missed, with a mean error in a change of 0.70 eV, against a bar of 0.35 and 1.42 for predicting no change", "least_change_taken_as_resolved": "0.95 eV"}}}, "known_limit": "Where our DFT code holds a lanthanide's 4f shell in the core, it uses pslibrary's PAW files with an added f projector. That projector was set by agreement with VASP, so a repeat in VASP isn't wholly independent.", "warnings": ["The 4f electrons of Er are held in the core, as for a trivalent atom, by pslibrary's PAW files with an added f projector that was set by agreement with VASP.", "Nothing tests how far the two crystals would react in time, or whether this interface could be grown. Other faces, endings or oxygen contents can give very different values."], "caution": "Some of these results are doubtful; see the notes after them.", "substrate": {"formula": "BaPdS2", "space_group": "Cmcm", "lattice_lengths_A": [6.777, 10.667, 5.605], "face": "(110)", "cells_in_the_ending": 1, "outer_planes_before_relaxing": "BaS, S at 1.2 Å, Pd₂ at 2.0 Å, S at 2.8 Å", "on_the_relaxed_bare_face": "each element's outermost atom lies at a depth of 0.0 Å for S, 0.2 Å for Ba and 1.9 Å for Pd", "hse06_gap_eV": 1.2, "r2scan_rvv10_gap_without_spin_orbit_coupling_eV": 0.33, "spin_orbit_coupling_included": true, "bare_ionisation_energy_eV": 4.14, "bare_electron_affinity_eV": 2.94}, "film": {"formula": "ErNiSb", "space_group": "F-43m", "lattice_lengths_A": [6.252, 6.252, 6.252], "face": "(110)", "cells_in_the_ending": 1, "outer_planes_before_relaxing": "ErNiSb, ErNiSb at 2.2 Å", "on_the_relaxed_bare_face": "each element's outermost atom lies at a depth of 0.0 Å for Sb, 0.1 Å for Er and 0.3 Å for Ni", "note": "The lattice lengths are the unstrained crystal's, and the bare levels the strained film's.", "hse06_gap_eV": 0.4, "r2scan_rvv10_gap_without_spin_orbit_coupling_eV": 0.38, "spin_orbit_coupling_included": true, "bare_ionisation_energy_eV": 3.82, "bare_electron_affinity_eV": 3.42}, "fit": "4 cells of ErNiSb(110) on 3 of BaPdS₂(110), with [001] along [1-10], in 106.2 Å² and 216 atoms; the film is strained by +1.1% and −4.9% in the plane and +2.0% along its normal", "values": {"valence_offset_eV": 1.07, "conduction_offset_eV": 0.27, "work_of_separation_J_per_m2": 1.5, "shortest_distance_across_A": 2.26, "interface_dipole_eV": 0.75, "alignment": "staggered (type II), with the lower conduction edge in BaPdS₂ and the higher valence edge in ErNiSb"}, "standard_errors": {"valence_offset_eV": 0.2, "conduction_offset_eV": 0.2, "interface_dipole_eV": 0.2}, "definitions": {"valence_offset_eV": "The film's valence edge less the substrate's.", "conduction_offset_eV": "The film's conduction edge less the substrate's.", "work_of_separation_J_per_m2": "The energy to part the interface into two relaxed slabs, with the film still strained.", "shortest_distance_across_A": "The shortest distance between an atom of the substrate and one of the film.", "interface_dipole_eV": "How far joining raises the film's levels against the substrate's, from where a common vacuum level puts them.", "standard_errors": "Rough allowances for tied endings, a field in a slab, charge in r²SCAN's bands or a semimetal's gap on the k-mesh. They aren't statistical, and leave out the method's own error."}, "search": ["the learned potential PET-MAD, with D3's dispersion, relaxed 32 placings, and has a work of separation of 1.51 J/m² for this one", "BaPdS₂ ends, before relaxing and in one cell of its face, in BaS, S at 1.2 Å, Pd₂ at 2.0 Å, S at 2.8 Å", "ErNiSb ends, before relaxing and in one cell of its face, in ErNiSb, ErNiSb at 2.2 Å", "the potential has no spin, and was given Y in place of Er"], "other_endings": [], "bonding": "shortest distance across 2.26 Å (Ni–S, the film's atom first); contacts within 1.17 times their covalent radii and 0.7 Å of both atoms' shortest: Ni–S 3.8 per nm² at 2.26–2.33 Å, Er–S 6.6 per nm² at 2.58–2.74 Å, Sb–S 0.9 per nm² at 2.75 Å, Er–Pd 1.9 per nm² at 3.28 Å, Sb–Ba 3.8 per nm² at 3.31–3.70 Å", "structure": {"cell_A": [[0.0, 6.319, 0.0], [-16.814, 0.0, 0.0], [0.0, 0.0, 57.6]], "symbols": "Ba S S Pd Pd S S Ba Ba S S Pd Pd S S Ba Ba S S Pd Pd S S Ba Ba S S Pd Pd S S Ba Ba S S Pd Pd S S Ba Ba S S Pd Pd S S Ba Ba S S Pd Pd S S Ba Ba S S Pd Pd S S Ba Ba S S Pd Pd S S Ba Ba S S Pd Pd S S Ba Ba S S Pd Pd S S Ba Ba S S Pd Pd S S Ba Er Ni Sb Er Ni Sb Er Ni Sb Er Ni Sb Er Ni Sb Er Ni Sb Er Ni Sb Er Ni Sb Er Ni Sb Er Ni Sb Er Ni Sb Er Ni Sb Er Ni Sb Er Ni Sb Er Ni Sb Er Ni Sb Er Ni Sb Er Ni Sb Er Ni Sb Er Ni Sb Er Ni Sb Er Ni Sb Er Ni Sb Er Ni Sb Er Ni Sb Er Ni Sb Er Ni Sb Er Ni Sb Er Ni Sb Er Ni Sb Er Ni Sb Er Ni Sb Er Ni Sb Er Ni Sb Er Ni Sb Er Ni Sb Er Ni Sb Er Ni Sb Er Ni Sb Er Ni Sb", "substrate_atoms": 96, "positions_from_the_learned_potential_A": [[-7.0, 1.13, 7.1], [-7.01, 4.35, 6.89], [-9.81, 6.27, 7.92], [-8.41, 4.51, 8.77], [-11.2, 4.5, 8.77], [-7.0, 2.8, 9.64], [-9.81, 4.59, 10.72], [-9.81, 1.38, 10.82], [-7.01, 4.12, 12.53], [-7.01, 0.94, 12.62], [-9.81, 2.68, 13.72], [-8.41, 0.95, 14.53], [-11.21, 0.95, 14.53], [-7.01, 5.54, 15.33], [-9.81, 0.96, 16.43], [-9.81, 4.1, 16.52], [-7.01, 0.49, 18.25], [-7.01, 3.63, 18.34], [-9.81, 5.36, 19.44], [-8.41, 3.63, 20.25], [-11.21, 3.63, 20.25], [-7.01, 1.9, 21.05], [-9.81, 3.64, 22.15], [-9.81, 0.46, 22.24], [-6.89, 3.16, 23.86], [-7.23, 6.23, 24.74], [-9.81, 2.31, 24.9], [-8.35, 1.38, 26.55], [-11.24, 1.38, 26.57], [-7.44, 6.11, 28.2], [-9.77, 2.57, 28.04], [-9.8, 4.99, 26.29], [-1.4, 1.13, 7.1], [-1.4, 4.35, 6.89], [-4.2, 6.27, 7.92], [-2.81, 4.51, 8.77], [-5.59, 4.5, 8.77], [-1.4, 2.8, 9.64], [-4.2, 4.59, 10.72], [-4.2, 1.38, 10.82], [-1.4, 4.12, 12.53], [-1.4, 0.94, 12.62], [-4.2, 2.68, 13.72], [-2.8, 0.95, 14.53], [-5.6, 0.95, 14.53], [-1.4, 5.54, 15.33], [-4.2, 0.96, 16.43], [-4.2, 4.1, 16.52], [-1.4, 0.49, 18.25], [-1.4, 3.63, 18.34], [-4.2, 5.36, 19.44], [-2.8, 3.63, 20.25], [-5.6, 3.63, 20.25], [-1.4, 1.9, 21.05], [-4.2, 3.64, 22.15], [-4.2, 0.46, 22.24], [-1.41, 3.28, 23.82], [-1.4, 0.13, 24.01], [-4.28, 1.8, 25.12], [-2.82, 0.14, 25.96], [-5.66, 0.49, 26.68], [-1.4, 4.71, 26.62], [-3.66, 0.43, 28.29], [-4.01, 3.6, 27.5], [-12.61, 1.13, 7.1], [-12.61, 4.35, 6.89], [-15.41, 6.27, 7.92], [-14.02, 4.51, 8.77], [-16.8, 4.5, 8.77], [-12.61, 2.8, 9.64], [-15.41, 4.59, 10.72], [-15.41, 1.38, 10.82], [-12.61, 4.12, 12.53], [-12.61, 0.94, 12.62], [-15.41, 2.68, 13.72], [-14.01, 0.95, 14.53], [0.0, 0.95, 14.53], [-12.61, 5.54, 15.33], [-15.41, 0.96, 16.43], [-15.41, 4.1, 16.52], [-12.61, 0.49, 18.25], [-12.61, 3.63, 18.34], [-15.41, 5.36, 19.44], [-14.01, 3.63, 20.25], [0.0, 3.63, 20.25], [-12.61, 1.9, 21.05], [-15.41, 3.64, 22.15], [-15.41, 0.46, 22.24], [-12.73, 3.15, 23.86], [-12.37, 6.24, 24.78], [-15.32, 1.79, 25.12], [-13.95, 0.47, 26.68], [-16.79, 0.12, 25.95], [-12.16, 6.13, 28.21], [-15.95, 0.41, 28.28], [-15.63, 3.58, 27.51], [-7.7, 3.85, 50.66], [-5.6, 2.14, 50.41], [-7.7, 0.66, 50.71], [-5.6, 0.62, 48.32], [-7.7, 5.3, 48.33], [-5.6, 3.77, 48.35], [-7.7, 3.79, 46.04], [-5.6, 2.16, 46.04], [-7.7, 0.59, 46.04], [-5.6, 0.63, 43.79], [-7.7, 5.32, 43.79], [-5.6, 3.75, 43.79], [-7.7, 3.79, 41.53], [-5.6, 2.16, 41.53], [-7.7, 0.59, 41.53], [-5.6, 0.63, 39.28], [-7.7, 5.32, 39.28], [-5.6, 3.75, 39.28], [-7.7, 3.79, 37.02], [-5.6, 2.16, 37.02], [-7.7, 0.59, 37.02], [-5.59, 0.62, 34.72], [-7.7, 5.33, 34.78], [-5.58, 3.74, 34.77], [-7.69, 3.77, 32.56], [-5.59, 2.15, 32.48], [-7.71, 0.59, 32.41], [-5.69, 0.79, 30.0], [-7.75, 5.31, 30.29], [-5.66, 3.83, 30.35], [-11.91, 3.85, 50.66], [-9.81, 2.14, 50.41], [-11.91, 0.66, 50.71], [-9.8, 0.62, 48.32], [-11.91, 5.3, 48.33], [-9.8, 3.77, 48.35], [-11.9, 3.79, 46.04], [-9.8, 2.16, 46.04], [-11.9, 0.59, 46.04], [-9.8, 0.63, 43.79], [-11.9, 5.32, 43.79], [-9.8, 3.75, 43.79], [-11.9, 3.79, 41.53], [-9.8, 2.16, 41.53], [-11.9, 0.59, 41.53], [-9.8, 0.63, 39.28], [-11.9, 5.32, 39.28], [-9.8, 3.75, 39.28], [-11.9, 3.79, 37.02], [-9.8, 2.16, 37.02], [-11.9, 0.59, 37.02], [-9.8, 0.65, 34.72], [-11.9, 5.33, 34.78], [-9.8, 3.76, 34.79], [-11.92, 3.77, 32.56], [-9.8, 2.12, 32.32], [-11.89, 0.59, 32.41], [-9.8, 0.73, 29.9], [-11.86, 5.31, 30.29], [-9.81, 3.92, 30.4], [-16.11, 3.85, 50.66], [-14.01, 2.14, 50.41], [-16.11, 0.66, 50.71], [-14.01, 0.62, 48.32], [-16.11, 5.3, 48.33], [-14.01, 3.77, 48.35], [-16.11, 3.79, 46.04], [-14.01, 2.16, 46.04], [-16.11, 0.59, 46.04], [-14.01, 0.63, 43.79], [-16.11, 5.32, 43.79], [-14.01, 3.75, 43.79], [-16.11, 3.79, 41.53], [-14.01, 2.16, 41.53], [-16.11, 0.59, 41.53], [-14.01, 0.63, 39.28], [-16.11, 5.32, 39.28], [-14.01, 3.75, 39.28], [-16.11, 3.79, 37.02], [-14.01, 2.16, 37.02], [-16.11, 0.59, 37.02], [-14.02, 0.62, 34.72], [-16.12, 5.32, 34.76], [-14.03, 3.74, 34.77], [-16.14, 3.81, 32.46], [-14.02, 2.14, 32.48], [-16.11, 0.62, 32.37], [-13.93, 0.78, 30.01], [-16.07, 5.4, 30.18], [-13.95, 3.82, 30.35], [-3.5, 3.85, 50.66], [-1.4, 2.14, 50.41], [-3.5, 0.66, 50.71], [-1.4, 0.62, 48.32], [-3.5, 5.3, 48.33], [-1.4, 3.77, 48.35], [-3.5, 3.79, 46.04], [-1.4, 2.16, 46.04], [-3.5, 0.59, 46.04], [-1.4, 0.63, 43.79], [-3.5, 5.32, 43.79], [-1.4, 3.75, 43.79], [-3.5, 3.79, 41.53], [-1.4, 2.16, 41.53], [-3.5, 0.59, 41.53], [-1.4, 0.63, 39.28], [-3.5, 5.32, 39.28], [-1.4, 3.75, 39.28], [-3.5, 3.79, 37.02], [-1.4, 2.16, 37.02], [-3.5, 0.59, 37.02], [-1.4, 0.64, 34.7], [-3.49, 5.32, 34.76], [-1.4, 3.75, 34.75], [-3.47, 3.81, 32.46], [-1.4, 2.14, 32.35], [-3.5, 0.62, 32.37], [-1.39, 0.76, 29.88], [-3.54, 5.41, 30.18], [-1.4, 3.84, 30.16]], "relaxed_positions_A": [[-7.0, 1.13, 7.1], [-7.01, 4.35, 6.89], [-9.81, 6.27, 7.92], [-8.41, 4.51, 8.77], [-11.2, 4.5, 8.77], [-7.0, 2.8, 9.64], [-9.81, 4.59, 10.72], [-9.81, 1.38, 10.82], [-7.01, 4.12, 12.53], [-7.01, 0.94, 12.62], [-9.81, 2.68, 13.72], [-8.41, 0.95, 14.53], [-11.21, 0.95, 14.53], [-7.01, 5.54, 15.33], [-9.81, 0.96, 16.43], [-9.81, 4.1, 16.52], [-7.01, 0.49, 18.25], [-7.01, 3.63, 18.34], [-9.81, 5.36, 19.44], [-8.41, 3.63, 20.25], [-11.21, 3.63, 20.25], [-7.01, 1.9, 21.05], [-9.81, 3.64, 22.15], [-9.81, 0.46, 22.24], [-6.87, 3.14, 23.89], [-7.26, 6.23, 24.8], [-9.81, 2.27, 24.93], [-8.34, 1.35, 26.57], [-11.26, 1.36, 26.58], [-7.45, 6.13, 28.23], [-9.8, 2.49, 28.08], [-9.8, 4.93, 26.35], [-1.4, 1.13, 7.1], [-1.4, 4.35, 6.89], [-4.2, 6.27, 7.92], [-2.81, 4.51, 8.77], [-5.59, 4.5, 8.77], [-1.4, 2.8, 9.64], [-4.2, 4.59, 10.72], [-4.2, 1.38, 10.82], [-1.4, 4.12, 12.53], [-1.4, 0.94, 12.62], [-4.2, 2.68, 13.72], [-2.8, 0.95, 14.53], [-5.6, 0.95, 14.53], [-1.4, 5.54, 15.33], [-4.2, 0.96, 16.43], [-4.2, 4.1, 16.52], [-1.4, 0.49, 18.25], [-1.4, 3.63, 18.34], [-4.2, 5.36, 19.44], [-2.8, 3.63, 20.25], [-5.6, 3.63, 20.25], [-1.4, 1.9, 21.05], [-4.2, 3.64, 22.15], [-4.2, 0.46, 22.24], [-1.4, 3.25, 23.86], [-1.4, 0.1, 24.0], [-4.31, 1.83, 25.12], [-2.83, 0.18, 25.94], [-5.62, 0.49, 26.72], [-1.4, 4.74, 26.58], [-3.62, 0.47, 28.33], [-3.95, 3.61, 27.49], [-12.61, 1.13, 7.1], [-12.61, 4.35, 6.89], [-15.41, 6.27, 7.92], [-14.02, 4.51, 8.77], [-16.8, 4.5, 8.77], [-12.61, 2.8, 9.64], [-15.41, 4.59, 10.72], [-15.41, 1.38, 10.82], [-12.61, 4.12, 12.53], [-12.61, 0.94, 12.62], [-15.41, 2.68, 13.72], [-14.01, 0.95, 14.53], [0.0, 0.95, 14.53], [-12.61, 5.54, 15.33], [-15.41, 0.96, 16.43], [-15.41, 4.1, 16.52], [-12.61, 0.49, 18.25], [-12.61, 3.63, 18.34], [-15.41, 5.36, 19.44], [-14.01, 3.63, 20.25], [0.0, 3.63, 20.25], [-12.61, 1.9, 21.05], [-15.41, 3.64, 22.15], [-15.41, 0.46, 22.24], [-12.74, 3.15, 23.89], [-12.35, 6.23, 24.81], [-15.3, 1.83, 25.12], [-13.99, 0.48, 26.72], [-16.78, 0.17, 25.94], [-12.15, 6.14, 28.24], [-15.98, 0.46, 28.33], [-15.67, 3.6, 27.5], [-7.71, 3.85, 50.56], [-5.6, 2.14, 50.31], [-7.7, 0.66, 50.61], [-5.6, 0.62, 48.23], [-7.7, 5.3, 48.24], [-5.6, 3.77, 48.25], [-7.7, 3.78, 45.95], [-5.6, 2.16, 45.95], [-7.7, 0.59, 45.95], [-5.6, 0.63, 43.69], [-7.7, 5.32, 43.69], [-5.6, 3.74, 43.69], [-7.7, 3.78, 41.44], [-5.6, 2.16, 41.44], [-7.7, 0.59, 41.44], [-5.6, 0.63, 39.18], [-7.7, 5.32, 39.18], [-5.6, 3.74, 39.18], [-7.7, 3.78, 36.93], [-5.6, 2.16, 36.93], [-7.7, 0.59, 36.93], [-5.59, 0.62, 34.66], [-7.7, 5.34, 34.71], [-5.58, 3.74, 34.7], [-7.68, 3.76, 32.53], [-5.59, 2.15, 32.45], [-7.71, 0.58, 32.4], [-5.66, 0.75, 29.99], [-7.74, 5.32, 30.32], [-5.65, 3.81, 30.33], [-11.91, 3.85, 50.56], [-9.81, 2.14, 50.31], [-11.91, 0.66, 50.61], [-9.8, 0.62, 48.23], [-11.91, 5.3, 48.24], [-9.81, 3.77, 48.25], [-11.91, 3.78, 45.95], [-9.8, 2.16, 45.95], [-11.91, 0.59, 45.95], [-9.8, 0.63, 43.69], [-11.91, 5.32, 43.69], [-9.8, 3.74, 43.69], [-11.91, 3.78, 41.44], [-9.8, 2.16, 41.44], [-11.91, 0.59, 41.44], [-9.8, 0.63, 39.18], [-11.91, 5.32, 39.18], [-9.8, 3.74, 39.18], [-11.91, 3.78, 36.93], [-9.8, 2.16, 36.93], [-11.91, 0.59, 36.93], [-9.8, 0.63, 34.66], [-11.91, 5.34, 34.71], [-9.8, 3.75, 34.71], [-11.92, 3.76, 32.53], [-9.8, 2.15, 32.35], [-11.9, 0.58, 32.4], [-9.8, 0.7, 29.93], [-11.87, 5.32, 30.32], [-9.8, 3.93, 30.41], [-16.11, 3.85, 50.56], [-14.01, 2.14, 50.31], [-16.11, 0.66, 50.61], [-14.01, 0.62, 48.23], [-16.11, 5.3, 48.24], [-14.01, 3.77, 48.25], [-16.11, 3.78, 45.95], [-14.01, 2.16, 45.95], [-16.11, 0.59, 45.95], [-14.01, 0.63, 43.69], [-16.11, 5.32, 43.69], [-14.01, 3.74, 43.69], [-16.11, 3.78, 41.44], [-14.01, 2.16, 41.44], [-16.11, 0.59, 41.44], [-14.01, 0.63, 39.18], [-16.11, 5.32, 39.18], [-14.01, 3.74, 39.18], [-16.11, 3.78, 36.93], [-14.01, 2.16, 36.93], [-16.11, 0.59, 36.93], [-14.02, 0.62, 34.66], [-16.12, 5.33, 34.68], [-14.03, 3.74, 34.7], [-16.13, 3.81, 32.42], [-14.02, 2.15, 32.45], [-16.11, 0.61, 32.35], [-13.94, 0.75, 29.99], [-16.07, 5.4, 30.2], [-13.96, 3.81, 30.32], [-3.5, 3.85, 50.56], [-1.4, 2.14, 50.31], [-3.5, 0.66, 50.61], [-1.4, 0.62, 48.23], [-3.5, 5.3, 48.24], [-1.4, 3.77, 48.25], [-3.5, 3.78, 45.95], [-1.4, 2.16, 45.95], [-3.5, 0.59, 45.95], [-1.4, 0.63, 43.69], [-3.5, 5.32, 43.69], [-1.4, 3.74, 43.69], [-3.5, 3.78, 41.44], [-1.4, 2.16, 41.44], [-3.5, 0.59, 41.44], [-1.4, 0.63, 39.18], [-3.5, 5.32, 39.18], [-1.4, 3.74, 39.18], [-3.5, 3.78, 36.93], [-1.4, 2.16, 36.93], [-3.5, 0.59, 36.93], [-1.4, 0.63, 34.63], [-3.49, 5.33, 34.69], [-1.4, 3.74, 34.69], [-3.47, 3.81, 32.43], [-1.4, 2.15, 32.34], [-3.5, 0.61, 32.35], [-1.4, 0.75, 29.89], [-3.54, 5.4, 30.2], [-1.4, 3.83, 30.16]], "largest_force_eV_per_A": 0.024}, "notes_on_the_results": {"warnings": ["Alone, the slab of ErNiSb has states deep in its gap, as a face that isn't fully reconstructed does. Its bare levels, the dipole and the work may therefore be far from a real surface's, and so may the line-up where the crystals hardly bond.", "In r²SCAN's narrower gaps the two crystals' bands overlap, so charge that passes between them may make the offsets too small.", "The joined cell has rearranged, moving an atom of S in BaPdS₂ by 2.5 Å, and another search could end elsewhere."]}, "run_times": ["structure search with the learned potential PET-MAD and D3 (216 atoms): 422 s on 16 vCPUs (AMD EPYC).", "r²SCAN+rVV10 potentials and edges of a bulk crystal in our DFT code, 2 runs (3 to 8 atoms): 5 to 9 s each on 16 vCPUs (AMD EPYC, Intel Xeon).", "HSE06 band edges of a bulk crystal in our DFT code (8 atoms): 12 s on 16 vCPUs (AMD EPYC).", "HSE06 band edges of a bulk crystal in our DFT code (3 atoms): 26 s on 16 vCPUs (AMD EPYC).", "r²SCAN+rVV10 relaxation of a slab in our DFT code, 3 runs (96 to 216 atoms): 335 to 2,985 s each on 16 vCPUs (Intel Xeon).", "r²SCAN+rVV10 single point of a slab in our DFT code, 3 runs (96 to 216 atoms): 95 to 792 s each on 16 vCPUs (Intel Xeon)."]}